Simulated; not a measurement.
{"formula": "PdPt3Zn4", "space_group": "I4/mmm", "property": "Bader charges", "method": {"name": "r²SCAN, with Bader's analysis of the density", "program": "our DFT code", "known_error": "In our tests on over 100 crystals, our DFT code's and VASP's mean charges of an element differed by 0.01 e in the median, and by about 0.3 e at most, in perchlorates, where our DFT code's match a calculation with all the electrons."}, "notes": ["Sites are numbered by element in the order of the structure's list, and are given only where an element's atoms differ by 0.05 e or more.", "A Bader charge is not an oxidation state: in a salt it's usually smaller, and in an alloy it also counts how the atoms share the space.", "Our own script averages the atoms' charges, and gives any maximum of the density on a bond between two like atoms of a non-metal or metalloid to those atoms.", "Electrons between the atoms, as in an electride, count as an atom's unless the density has a maximum there.", "The values leave out spin–orbit coupling."], "values": {"mean_charges_e": {"Pd": -0.34, "Pt": -0.72, "Zn": 0.63}, "charges_of_unlike_sites_e": {"Pt1": -0.8, "Pt2": -0.68}, "mean_basin_volumes_Å3": {"Pd": 15.9, "Pt": 18.5, "Zn": 10.3}}, "structure": {"cell": {"a": 4.05, "c": 13.739}, "sites": [["Pd", "2a", 0, 0, 0], ["Pt", "2b", 0, 0, 0.5], ["Pt", "4e", 0, 0, 0.2494], ["Zn", "8g", 0, 0.5, 0.1246]], "relaxed_in": "r²SCAN", "starting_structure": "a guess, made by putting other elements into another crystal's structure, and relaxing or resizing it with learned potentials"}, "ground_state": {"method": "r²SCAN", "program": "our DFT code", "energy_above_hull_meV_per_atom": 1, "magnetic_order": "none"}, "run_times": {"this_property": ["Our DFT code, r²SCAN single point with Bader charges (8 atoms, 800 k-points): 24 s on 4 vCPUs (AMD EPYC)."]}}